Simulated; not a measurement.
{"material": "Pm-3n Nb₃Ge(110) on Fd-3m Ca₂Nb₂O₇(110)", "family": "metals on semiconductors and insulators", "design": {"substrate": "Ca2Nb2O7", "film": "Nb3Ge", "fit": 1}, "method": "One abrupt interface between two stoichiometric slabs in vacuum, at 0 K, with the film strained to the substrate. Indices are on the axes of each space group's standard setting. Each crystal was relaxed beforehand in r²SCAN+rVV10 in VASP. The learned potential PET-MAD ranked its faces and endings, and with D3 chose the arrangement, and but for magnetic metals and some other magnets set the film's thinning and inner displacements and each slab's far face, which DFT holds as they are. r²SCAN+rVV10 in our DFT code (PAW, 480 eV, dipole correction) relaxed up to 6 Å on each side of the interface, and the same atoms of each slab alone, for up to three pairs of endings. The values are those of the pair with the highest work of separation less the cost of its two cuts, which is the potential's less what the bare slabs gain in DFT. Band edges are those of the unstrained bulk crystals in HSE06, plus any spin–orbit shift from r²SCAN in VASP, lined up by the atoms' potentials in each slab's middle, and followed to the interface along any field there.", "check_against_measurements": {"summary": "The barriers were compared with published measurements on 249 pairs, whatever face was measured and with a pair's two barriers related by its measured gap, and were 0.45 eV off for electrons and 0.53 for holes (root mean square), with the largest misses on wide gaps. Their differences between two substrates under one metal beat predicting none, though for electrons only narrowly without the gaps of over 5 eV, but those between two metals on one substrate didn't: they were 0.44 eV off against 0.38, though 70% of those measured at 0.2 eV or more had the right sign. The works were compared with those of 62 pairs, mostly from liquid drops on ceramics or glass and then raised by 28% (the median by which the solid metals' calculated surface energies exceed their liquids' measured surface tensions), and were 0.76 J/m² too high on average, most of all on nitrides, SiC and diamond, and their differences were worse than predicting none (1.04 against 0.54 J/m²). The dipole is unchecked. Where two metals' barriers were calculated to differ by 0.65 eV or more, the measured difference was typically a third of that, so a ranking of metals is the calculation's, and may not hold in real contacts. The 25 electron barriers that were calculated at 0.6 eV or less, with 1.5 eV or more for holes, were 0.5 eV too low on average. About a fifth of the library was added after this comparison: most of its magnets, ordered alloys and semimetals, every crystal of over 24 atoms, and those with Pr, Nd or a noble gas. Eleven electron barriers with those metals, seven of them Cr's, were then 0.77 eV off, or 0.43 without Cr on BN, which was 2.2 eV too low. Three more were stopped unfinished.", "properties": {"electron barrier": {"bar": "missed, with an error in a change of substrate of 0.63 eV, against a bar of 0.40 and 1.31 for predicting no change", "least_change_taken_as_resolved": "0.65 eV"}, "hole barrier": {"bar": "missed, with an error in a change of substrate of 0.80 eV, against a bar of 0.40 and 1.71 for predicting no change", "least_change_taken_as_resolved": "0.8 eV"}}, "failed": {"a barrier's change between two metals on one substrate": "an error of 0.44 eV, against a bar of 0.40 and 0.38 for predicting no change", "work of separation": "an error in a change of 1.04 J/m², against a bar of 0.45 and 0.54 for predicting no change"}}, "known_limit": "Against measurements of liquid metals on crystals with a gap, this method's works of separation did worse than predicting no change. They are those of ideal, clean faces, and can be many times the measured ones, above all on diamond, SiC and nitrides. Our DFT code often warns that a k-mesh, which is shifted off Γ, lacks the crystal's symmetry. For 107 bulk crystals with that warning, the HSE06 gaps were within 0.1 eV of VASP's. Its effect on the slabs is untested.", "warnings": ["Nothing tests how far the two crystals would react in time, or whether this interface could be grown. Other faces, endings or oxygen contents can give very different values."], "caution": "Some of these results are doubtful; see the notes after them.", "substrate": {"formula": "Ca2Nb2O7", "space_group": "Fd-3m", "lattice_lengths_A": [10.415, 10.415, 10.415], "face": "(110)", "cells_in_the_ending": 1, "outer_planes_before_relaxing": "O₂, CaNb at 0.4 Å, O₂ at 0.8 Å, Ca₂Nb₂O₆ at 2.3 Å (the cut goes through a plane of O₄, and leaves it partly filled, with O₂)", "on_the_relaxed_bare_face": "each element's outermost atom lies at a depth of 0.0 Å for O, 0.5 Å for Ca and 0.8 Å for Nb", "hse06_gap_eV": 2.93, "r2scan_rvv10_gap_without_spin_orbit_coupling_eV": 2.0, "spin_orbit_coupling_included": true, "bare_ionisation_energy_eV": 6.67, "bare_electron_affinity_eV": 3.74}, "film": {"formula": "Nb3Ge", "space_group": "Pm-3n", "lattice_lengths_A": [5.134, 5.134, 5.134], "face": "(110)", "cells_in_the_ending": 1, "outer_planes_before_relaxing": "Nb₂, Nb₂ at 0.9 Å, Nb₂ at 1.8 Å, Ge₂ at 2.7 Å", "on_the_relaxed_bare_face": "each element's outermost atom lies at a depth of 0.0 Å for Nb and 2.6 Å for Ge", "note": "The lattice lengths are the unstrained crystal's, and the bare levels the strained film's.", "bare_work_function_eV": 3.68}, "fit": "2 cells of Nb₃Ge(110) on 1 of Ca₂Nb₂O₇(110), with [1-10] along [1-10], in 76.7 Å² and 174 atoms; the film is strained by +1.4% and +1.4% in the plane and −1.1% along its normal", "values": {"electron_barrier_eV": 0.3, "hole_barrier_eV": 2.63, "work_of_separation_J_per_m2": 2.36, "shortest_distance_across_A": 2.04, "interface_dipole_eV": -0.36}, "standard_errors": {"electron_barrier_eV": 0.2, "hole_barrier_eV": 0.2, "interface_dipole_eV": 0.2}, "definitions": {"electron_barrier_eV": "The substrate's conduction edge less the Fermi level.", "hole_barrier_eV": "The Fermi level less the substrate's valence edge.", "work_of_separation_J_per_m2": "The energy to part the interface into two relaxed slabs, with the film still strained.", "shortest_distance_across_A": "The shortest distance between an atom of the substrate and one of the film.", "interface_dipole_eV": "How far joining raises the film's levels against the substrate's, from where a common vacuum level puts them.", "standard_errors": "Rough allowances for tied endings, a field in a slab, charge in r²SCAN's bands or a semimetal's gap on the k-mesh. They aren't statistical, and leave out the method's own error."}, "search": ["the learned potential PET-MAD, with D3's dispersion, relaxed 30 placings of 3 pairs of endings, and has a work of separation of 2.50 J/m² for this one", "Ca₂Nb₂O₇ ends, before relaxing and in one cell of its face, in O₂, CaNb at 0.4 Å, O₂ at 0.8 Å, Ca₂Nb₂O₆ at 2.3 Å (the cut goes through a plane of O₄, and leaves it partly filled, with O₂)", "Nb₃Ge ends, before relaxing and in one cell of its face, in Nb₂, Nb₂ at 0.9 Å, Nb₂ at 1.8 Å, Ge₂ at 2.7 Å"], "other_endings": ["in the same DFT with Nb₃Ge ending in Ge, Nb₂ at 0.9 Å, Nb₂ at 1.8 Å, Nb₂ at 2.7 Å (the cut goes through a plane of Ge₂, and leaves it partly filled, with Ge), which ranks 0.92 J/m² behind: electron barrier 0.36 eV, hole barrier 2.56 eV, dipole +0.34 eV and work of separation 1.45 J/m², with a bare work function of 4.44 eV for Nb₃Ge and Nb–O nearest across (its joined cell's furthest atom, of O, moved 1.39 Å; less sure, for a rearranged joined cell and a rearranged bare slab)"], "bonding": "shortest distance across 2.04 Å (Nb–O, the film's atom first); contacts within 1.17 times their covalent radii and 0.7 Å of both atoms' shortest: Nb–O 18.3 per nm² at 2.04–2.44 Å, Nb–Nb 3.9 per nm² at 2.75–2.80 Å", "structure": {"cell_A": [[7.365, 0.0, 0.0], [0.0, 10.415, 0.0], [0.0, 0.0, 46.08]], "symbols": "O O Ca Nb O O Ca Ca Nb Nb O O O O O O O O O O Ca Ca Nb Nb O O O O Ca Ca Nb Nb O O O O O O O O O O Ca Ca Nb Nb O O O O Ca Ca Nb Nb O O O O O O O O O O Ca Ca Nb Nb O O O O Ca Ca Nb Nb O O O O O O O O O O Ca Ca Nb Nb O O O O Ca Ca Nb Nb O O O O O O O O Ca Nb O O Ge Ge Nb Nb Nb Nb Nb Nb Ge Ge Nb Nb Nb Nb Nb Nb Ge Ge Nb Nb Nb Nb Nb Nb Ge Ge Nb Nb Nb Nb Nb Nb Ge Ge Nb Nb Nb Nb Nb Nb Ge Ge Nb Nb Nb Nb Nb Nb Ge Ge Nb Nb Nb Nb Nb Nb Ge Ge Nb Nb Nb Nb Nb Nb", "substrate_atoms": 110, "positions_from_the_learned_potential_A": [[5.86, 2.87, 6.7], [1.49, 2.87, 6.69], [3.67, 4.01, 7.25], [7.36, 3.79, 7.19], [1.39, 5.42, 7.46], [5.99, 5.42, 7.46], [1.87, 1.32, 8.9], [5.48, 1.32, 8.9], [1.74, 6.42, 9.01], [5.61, 6.42, 9.02], [3.68, 2.78, 8.97], [7.36, 0.31, 9.17], [0.0, 7.29, 8.92], [3.68, 6.15, 8.65], [0.0, 3.28, 9.0], [3.68, 10.12, 8.96], [1.47, 5.23, 10.41], [2.25, 7.93, 10.17], [5.12, 7.93, 10.17], [5.89, 5.23, 10.41], [0.0, 9.17, 10.71], [3.68, 3.81, 10.93], [7.36, 3.81, 10.89], [3.68, 9.24, 10.55], [5.9, 2.68, 11.2], [5.1, 0.07, 11.23], [2.26, 0.07, 11.23], [1.46, 2.67, 11.2], [5.52, 6.51, 12.63], [1.84, 6.51, 12.63], [5.52, 1.3, 12.63], [1.84, 1.3, 12.63], [0.0, 7.81, 12.63], [3.68, 5.21, 12.63], [3.68, 2.01, 12.63], [0.0, 0.6, 12.63], [3.68, 8.41, 12.63], [0.0, 4.61, 12.63], [5.1, 0.0, 14.05], [5.94, 2.6, 14.05], [1.42, 2.6, 14.05], [2.26, 0.0, 14.05], [3.68, 3.91, 14.48], [0.0, 9.11, 14.48], [3.68, 9.11, 14.48], [0.0, 3.91, 14.48], [2.26, 7.81, 14.9], [1.42, 5.21, 14.9], [5.94, 5.21, 14.9], [5.1, 7.81, 14.9], [1.84, 1.3, 16.32], [5.52, 1.3, 16.32], [1.84, 6.51, 16.32], [5.52, 6.51, 16.32], [3.68, 2.6, 16.32], [0.0, 0.0, 16.32], [0.0, 7.22, 16.32], [3.68, 5.8, 16.32], [0.0, 3.2, 16.32], [3.68, 9.82, 16.32], [1.42, 5.21, 17.74], [2.26, 7.81, 17.74], [5.1, 7.81, 17.74], [5.94, 5.21, 17.74], [0.0, 9.11, 18.16], [3.68, 3.91, 18.16], [0.0, 3.91, 18.16], [3.68, 9.11, 18.16], [5.94, 2.6, 18.58], [5.1, 0.0, 18.58], [2.26, 0.0, 18.58], [1.42, 2.6, 18.58], [5.48, 6.6, 19.85], [1.82, 6.46, 19.96], [5.63, 1.27, 19.99], [1.93, 1.31, 19.92], [0.0, 7.8, 20.03], [3.72, 5.22, 19.99], [3.72, 2.02, 19.99], [0.04, 0.56, 19.99], [3.59, 8.42, 20.03], [7.36, 4.61, 20.08], [5.14, 10.36, 21.34], [5.95, 2.62, 21.44], [1.5, 2.59, 21.35], [2.18, 10.4, 21.39], [3.77, 3.76, 21.58], [7.3, 9.13, 21.73], [3.53, 9.06, 21.97], [0.22, 3.95, 21.96], [2.0, 8.1, 22.65], [1.63, 5.11, 22.29], [6.02, 5.18, 22.77], [5.03, 7.72, 22.15], [1.97, 1.11, 23.37], [5.31, 1.29, 23.19], [1.48, 7.39, 24.52], [5.49, 6.7, 23.7], [3.55, 2.62, 23.74], [7.16, 0.29, 24.14], [6.92, 8.06, 24.04], [3.55, 6.57, 24.24], [0.5, 3.02, 23.67], [3.79, 10.03, 23.53], [0.74, 5.73, 25.16], [5.76, 6.48, 25.71], [2.33, 4.34, 24.38], [7.29, 1.95, 25.42], [5.66, 3.03, 24.95], [2.0, 1.84, 25.75], [3.24, 9.63, 39.39], [7.06, 1.83, 39.39], [2.52, 1.82, 38.78], [0.43, 9.64, 38.78], [5.15, 0.52, 37.85], [5.15, 3.12, 37.85], [0.66, 1.82, 36.92], [2.28, 9.63, 36.92], [6.97, 9.63, 36.03], [3.33, 1.82, 36.03], [6.06, 1.82, 35.18], [4.25, 9.63, 35.19], [1.47, 0.52, 34.25], [1.47, 3.12, 34.25], [4.23, 1.82, 33.35], [6.07, 9.63, 33.35], [3.31, 9.63, 32.46], [6.99, 1.82, 32.46], [2.39, 1.81, 31.56], [0.55, 9.63, 31.57], [5.17, 0.5, 30.63], [5.14, 3.12, 30.67], [0.53, 1.78, 29.77], [2.47, 9.62, 29.74], [6.96, 9.59, 28.86], [3.4, 1.8, 28.94], [6.04, 1.71, 27.93], [4.33, 9.59, 27.69], [1.52, 0.51, 27.33], [1.4, 3.15, 27.41], [4.07, 2.25, 25.99], [6.73, 9.51, 25.79], [3.24, 4.43, 39.39], [7.06, 7.03, 39.39], [2.52, 7.03, 38.78], [0.43, 4.43, 38.78], [5.15, 5.73, 37.85], [5.15, 8.33, 37.85], [0.66, 7.03, 36.92], [2.28, 4.42, 36.92], [6.97, 4.42, 36.03], [3.33, 7.03, 36.03], [6.06, 7.03, 35.18], [4.25, 4.42, 35.19], [1.47, 5.73, 34.25], [1.47, 8.33, 34.25], [4.23, 7.02, 33.35], [6.07, 4.42, 33.35], [3.31, 4.42, 32.46], [6.99, 7.02, 32.46], [2.39, 7.02, 31.56], [0.55, 4.42, 31.57], [5.15, 5.74, 30.65], [5.17, 8.34, 30.62], [0.5, 7.06, 29.75], [2.38, 4.41, 29.78], [6.89, 4.46, 28.92], [3.3, 7.02, 28.96], [5.98, 7.08, 27.88], [4.21, 4.39, 27.89], [1.38, 5.77, 27.15], [1.51, 8.37, 27.14], [3.85, 6.99, 26.28], [6.21, 4.51, 26.22]], "relaxed_positions_A": [[5.86, 2.87, 6.7], [1.49, 2.87, 6.69], [3.67, 4.01, 7.25], [7.36, 3.79, 7.19], [1.39, 5.42, 7.46], [5.99, 5.42, 7.46], [1.87, 1.32, 8.9], [5.48, 1.32, 8.9], [1.74, 6.42, 9.01], [5.61, 6.42, 9.02], [3.68, 2.78, 8.97], [7.36, 0.31, 9.17], [0.0, 7.29, 8.92], [3.68, 6.15, 8.65], [0.0, 3.28, 9.0], [3.68, 10.12, 8.96], [1.47, 5.23, 10.41], [2.25, 7.93, 10.17], [5.12, 7.93, 10.17], [5.89, 5.23, 10.41], [0.0, 9.17, 10.71], [3.68, 3.81, 10.93], [7.36, 3.81, 10.89], [3.68, 9.24, 10.55], [5.9, 2.68, 11.2], [5.1, 0.07, 11.23], [2.26, 0.07, 11.23], [1.46, 2.67, 11.2], [5.52, 6.51, 12.63], [1.84, 6.51, 12.63], [5.52, 1.3, 12.63], [1.84, 1.3, 12.63], [0.0, 7.81, 12.63], [3.68, 5.21, 12.63], [3.68, 2.01, 12.63], [0.0, 0.6, 12.63], [3.68, 8.41, 12.63], [0.0, 4.61, 12.63], [5.1, 0.0, 14.05], [5.94, 2.6, 14.05], [1.42, 2.6, 14.05], [2.26, 0.0, 14.05], [3.68, 3.91, 14.48], [0.0, 9.11, 14.48], [3.68, 9.11, 14.48], [0.0, 3.91, 14.48], [2.26, 7.81, 14.9], [1.42, 5.21, 14.9], [5.94, 5.21, 14.9], [5.1, 7.81, 14.9], [1.84, 1.3, 16.32], [5.52, 1.3, 16.32], [1.84, 6.51, 16.32], [5.52, 6.51, 16.32], [3.68, 2.6, 16.32], [0.0, 0.0, 16.32], [0.0, 7.22, 16.32], [3.68, 5.8, 16.32], [0.0, 3.2, 16.32], [3.68, 9.82, 16.32], [1.42, 5.21, 17.74], [2.26, 7.81, 17.74], [5.1, 7.81, 17.74], [5.94, 5.21, 17.74], [0.0, 9.11, 18.16], [3.68, 3.91, 18.16], [0.0, 3.91, 18.16], [3.68, 9.11, 18.16], [5.94, 2.6, 18.58], [5.1, 0.0, 18.58], [2.26, 0.0, 18.58], [1.42, 2.6, 18.58], [5.46, 6.61, 19.88], [1.81, 6.45, 20.02], [5.61, 1.27, 20.01], [1.91, 1.31, 19.95], [-0.0, 7.81, 20.03], [3.71, 5.22, 19.97], [3.71, 2.02, 19.98], [0.03, 0.56, 19.98], [3.6, 8.41, 20.01], [7.36, 4.6, 20.05], [5.14, 10.37, 21.34], [5.95, 2.62, 21.43], [1.49, 2.59, 21.34], [2.2, 10.39, 21.37], [3.75, 3.78, 21.58], [7.29, 9.11, 21.75], [3.55, 9.06, 22.0], [0.18, 3.96, 21.99], [2.0, 8.09, 22.64], [1.62, 5.11, 22.28], [6.02, 5.16, 22.77], [5.04, 7.74, 22.18], [1.97, 1.14, 23.35], [5.32, 1.3, 23.22], [1.48, 7.38, 24.52], [5.49, 6.7, 23.74], [3.58, 2.65, 23.69], [7.17, 0.28, 24.12], [6.94, 8.02, 24.05], [3.56, 6.59, 24.26], [0.48, 3.02, 23.64], [3.77, 10.04, 23.53], [0.76, 5.73, 25.19], [5.79, 6.43, 25.71], [2.3, 4.3, 24.39], [7.34, 1.86, 25.47], [5.71, 2.91, 25.02], [2.06, 1.83, 25.71], [3.29, 9.62, 39.39], [7.11, 1.82, 39.39], [2.56, 1.81, 38.78], [0.47, 9.63, 38.78], [5.2, 0.51, 37.85], [5.2, 3.11, 37.86], [0.71, 1.81, 36.92], [2.33, 9.62, 36.92], [7.02, 9.62, 36.04], [3.38, 1.81, 36.04], [6.11, 1.81, 35.19], [4.3, 9.62, 35.19], [1.52, 0.51, 34.26], [1.52, 3.11, 34.25], [4.28, 1.81, 33.35], [6.11, 9.62, 33.35], [3.36, 9.62, 32.46], [7.04, 1.81, 32.46], [2.44, 1.8, 31.57], [0.6, 9.62, 31.57], [5.23, 0.49, 30.65], [5.19, 3.1, 30.7], [0.57, 1.79, 29.77], [2.49, 9.62, 29.74], [7.04, 9.59, 28.85], [3.45, 1.81, 28.96], [6.08, 1.69, 27.97], [4.41, 9.6, 27.73], [1.65, 0.49, 27.31], [1.44, 3.13, 27.43], [4.06, 2.25, 26.02], [6.75, 9.48, 25.81], [3.29, 4.42, 39.39], [7.11, 7.02, 39.39], [2.56, 7.02, 38.78], [0.47, 4.42, 38.78], [5.2, 5.72, 37.85], [5.2, 8.32, 37.86], [0.71, 7.02, 36.92], [2.33, 4.41, 36.92], [7.02, 4.41, 36.04], [3.38, 7.02, 36.04], [6.11, 7.01, 35.19], [4.3, 4.41, 35.19], [1.52, 5.72, 34.26], [1.52, 8.32, 34.25], [4.28, 7.01, 33.35], [6.11, 4.41, 33.35], [3.36, 4.41, 32.46], [7.04, 7.01, 32.46], [2.44, 7.01, 31.57], [0.6, 4.41, 31.57], [5.22, 5.72, 30.68], [5.22, 8.33, 30.65], [0.56, 7.05, 29.76], [2.44, 4.42, 29.79], [6.92, 4.42, 28.94], [3.36, 7.02, 28.97], [6.02, 6.99, 27.91], [4.24, 4.39, 27.92], [1.41, 5.76, 27.22], [1.55, 8.34, 27.13], [3.91, 7.1, 26.27], [6.3, 4.48, 26.2]], "largest_force_eV_per_A": 0.01}, "notes_on_the_results": {"warnings": ["Ca₂Nb₂O₇'s bare levels, and so the dipole, are those of its partly filled plane, and may be far from a real surface's. So may the line-up, where the crystals hardly bond.", "The Fermi level has reached r²SCAN's own conduction band, whose carriers hold it back, so the barriers are less sure. The edges are read just behind the relaxed atoms.", "The joined cell has rearranged, moving an atom of Nb in Ca₂Nb₂O₇ by 2.0 Å, and another search could end elsewhere.", "Alone, the slab of Ca₂Nb₂O₇ has rearranged, moving an atom of O by 1.4 Å. Its bare levels are that slab's, and the work is measured against it."]}, "run_times": ["structure search with the learned potential PET-MAD and D3 (174 atoms): 515 s on 16 vCPUs (AMD EPYC).", "r²SCAN+rVV10 potentials and edges of a bulk crystal in our DFT code (22 atoms): 12 s on 16 vCPUs (AMD EPYC).", "HSE06 band edges of a bulk crystal in our DFT code (22 atoms): 11 s on 60 vCPUs (AMD EPYC).", "r²SCAN+rVV10 relaxation of a slab in our DFT code, 5 runs (64 to 174 atoms): 91 to 1,418 s each on 16 vCPUs (Intel Xeon).", "r²SCAN+rVV10 single point of a slab in our DFT code, 2 runs (174 atoms): 332 to 536 s each on 60 vCPUs (Intel Xeon).", "r²SCAN+rVV10 single point of a slab in our DFT code, 3 runs (64 to 110 atoms): 75 to 219 s each on 16 vCPUs (Intel Xeon)."]}